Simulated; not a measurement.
{"material": "SiO₂ on Si(111), graded model", "what": "A dielectric film's permittivity, and the inverse capacitance of its ideal interface, calculated in r²SCAN+rVV10", "check_against_measurements": "Neither the interface capacitance nor the permittivity was checked against measurements on such a channel. On six capacitors the same method's interface capacitance failed its check, doing worse than guessing. So it is only this model interface's, and shouldn't be taken for a real device's.", "starting_cell": "The slab has 31 Å of Si(111), at r²SCAN's lattice constant (a = 5.444 Å), under 14 Å of SiO₂. The oxide is one small network of SiO₄ tetrahedra, of about 2.1 g/cm³ on average, which stands in for the glass but repeats with the cell. The middle of its widest cage is about 3.1 Å from the nearest atom. No bond dangles, and hydrogen closes both outer faces. The cell has four Si atoms that bond both to O and to the semiconductor. They lie over 2.3 Å of height, and of them two have one O neighbour and two have three O neighbours. One O atom bridges two of them. It is from 256 networks that were annealed by switching bonds under a model of springs. Of the denser ones with this bonding, the learned potential PET-MAD picked and annealed four of low energy, and r²SCAN's energies chose among those. A real interface has many local structures, and this is only one. It was relaxed in r²SCAN with its top free. Two dozen coolings of 3 ps with PET-MAD, which began at 700 to 1900 K, all returned to it. Those r²SCAN runs were in the DFT code. The runs that made it aren't among those below.", "relaxation": "r²SCAN+rVV10 in the DFT code relaxed that cell again, to 0.01 eV/Å, on r²SCAN's lattice, at which it leaves the channel in slight tension (about 0.6% in Ge), with no spin and with only its lowest 3 Å held. No atom moved more than 0.23 Å. It wasn't searched for unstable modes.", "warnings": ["The channel is only about 2 to 3 nm thick, so it is a quantum well and not a wafer's inversion layer. The inverse capacitance includes the carriers' depth in it, and so depends on its thickness, on their sign and density, and on whether the interface holds them. In many such cells they spread through the whole well.", "The k-mesh is too coarse to resolve the subbands away from Γ, or any other valleys, and there is no spin–orbit coupling. Neither effect was tested.", "So small a cell of a glass gives only rough values."], "definitions": "The permittivity is along the film's normal. For a film of thickness t, 1/C per area is t/(ε ε₀) plus this one interface's inverse capacitance, and a capacitor's other interface adds its own. t counts from an arbitrary plane between the two sides, at the height 39.01 Å in the structure below, and each Å by which that plane is moved into the film adds 11.29/ε m²/F. A negative value only means that the film acts thinner than t. The added oxide thickness is the same quantity in Å of SiO₂. The channel's quantum capacitance is left out, and is a further term in series, which can be far larger.", "with_relaxed_ions": {"method": "r²SCAN+rVV10, on 4×4 k-points with 0.026 eV of Fermi–Dirac smearing. A charged sheet over the film draws in 3×10¹² holes per cm², and the values come from a straight line through the potential's change in the film. The ions relax in its field, at 0 K, with the film free along its normal and in shear but clamped in its plane. Constant forces cancel those that the first relaxation left.", "program": "The DFT code (PAW, 500 eV)", "known_error": "The inverse capacitance depends on the model by several m²/F. Two of CaF₂ on Si(111), with 20 and 30 Å of Si, differ by 3.2. Four of SiO₂ on Si(001), with different bonding, were nearly 5 apart in a trial, which missed our bar of 2.9. The permittivity's error is unknown here. In thicker, unstrained crystalline films on metals it was a median of 4% from measurements, but four of five above 30 were 18 to 110% too high.", "warnings": ["Some of these results are doubtful; see the notes after them."], "why_null": "The film is too thin or uneven for one permittivity, which varies by 7% in its middle. The inverse capacitance's own estimated error is 1.4 m²/F.", "errors_from_the_lines_bend_and_any_leak_alone": {"permittivity": 0.2, "inverse_capacitance_m2_per_F": 1.0}, "static_permittivity": null, "inverse_interface_capacitance_m2_per_F": null, "added_oxide_thickness_A": null, "notes_on_the_results": {"warnings": ["The gate stack's results may be inaccurate because the permittivity varies by 6.5% near the middle of the film. Use a thicker film of one material."]}}, "with_frozen_ions": {"method": "r²SCAN+rVV10, on 4×4 k-points with 0.026 eV of Fermi–Dirac smearing. A charged sheet over the film draws in 3×10¹² holes per cm², and the values come from a straight line through the potential's change in the film. The ions are frozen.", "program": "The DFT code (PAW, 500 eV)", "known_error": "The inverse capacitance depends on the model by several m²/F. Two of CaF₂ on Si(111), with 20 and 30 Å of Si, differ by 3.2. Four of SiO₂ on Si(001), with different bonding, were nearly 5 apart in a trial, which missed our bar of 2.9. The permittivity's error is unknown here. In thicker, unstrained crystalline films on metals it was 5% too high on average.", "warnings": ["Some of these results are doubtful; see the notes after them."], "why_null": "The film is too thin or uneven for one permittivity, which varies by 4% in its middle. The inverse capacitance's own estimated error is 1.4 m²/F.", "errors_from_the_lines_bend_and_any_leak_alone": {"permittivity": 0.08, "inverse_capacitance_m2_per_F": 1.0}, "electronic_permittivity": null, "inverse_interface_capacitance_m2_per_F": null, "added_oxide_thickness_A": null, "notes_on_the_results": {"warnings": ["The gate stack's results may be inaccurate because the permittivity varies by 3.6% near the middle of the film. Use a thicker film of one material."]}}, "structure": {"about": "As relaxed above.", "cell_in_the_plane_A": [[7.699, 0.0], [-3.85, 6.668]], "symbols": "Si Si Si Si Si Si Si Si Si Si Si Si Si Si Si Si Si Si Si Si Si Si Si Si Si Si Si Si Si Si Si Si Si Si Si Si Si Si Si Si Si Si Si Si Si Si Si Si Si Si Si Si Si Si Si Si Si Si Si Si Si Si Si Si Si Si Si Si Si Si Si Si Si Si Si Si Si Si Si Si H H H H Si Si Si Si Si Si Si Si Si Si Si Si Si Si Si Si Si H H H H O O O O O O O O O O O O O O O O O O O O O O O O O O O O O O O O", "positions_A": "3.77 2.25 36.98; -1.33 5.74 51.84; -1.72 6.22 42.58; 0.80 3.79 44.67; 0.03 4.45 36.22; 3.82 4.47 36.21; 5.76 1.20 36.26; 1.92 1.03 36.22; 0.01 4.45 33.85; 3.84 4.45 33.84; 5.77 1.14 33.88; 1.92 1.08 33.85; 3.84 2.22 33.08; 1.92 5.58 33.07; -1.92 5.54 33.05; 0.01 2.22 33.08; 3.84 2.22 30.72; 1.92 5.57 30.72; -1.92 5.55 30.70; 0.00 2.22 30.72; 0.00 0.00 29.94; 1.92 3.34 29.94; -1.93 3.33 29.93; 3.85 0.00 29.93; 0.00 0.00 27.58; 1.92 3.34 27.59; -1.93 3.33 27.58; 3.85 0.00 27.58; 0.00 4.45 26.80; 3.85 4.45 26.80; 5.77 1.11 26.80; 1.92 1.12 26.80; 0.00 4.45 24.45; 3.85 4.45 24.45; 5.77 1.11 24.44; 1.92 1.11 24.45; 3.85 2.22 23.66; 1.92 5.56 23.66; -1.93 5.56 23.67; 0.00 2.22 23.66; 3.85 2.22 21.31; 1.92 5.56 21.31; -1.93 5.56 21.31; 0.00 2.22 21.31; 0.00 0.00 20.53; 1.92 3.33 20.53; -1.93 3.34 20.53; 3.85 0.00 20.53; 0.00 0.00 18.17; 1.92 3.33 18.17; -1.93 3.33 18.17; 3.85 0.00 18.17; 0.00 4.45 17.39; 3.85 4.45 17.39; 5.77 1.11 17.39; 1.92 1.11 17.39; 0.00 4.45 15.04; 3.85 4.45 15.04; 5.77 1.11 15.04; 1.92 1.11 15.04; 3.85 2.22 14.26; 1.92 5.56 14.26; -1.93 5.56 14.26; 0.00 2.22 14.26; 3.85 2.22 11.90; 1.92 5.56 11.90; -1.93 5.56 11.90; 0.00 2.22 11.90; -3.85 6.67 11.12; 1.92 3.33 11.12; -1.93 3.33 11.12; 0.00 6.67 11.12; 0.00 0.00 8.77; 1.92 3.33 8.77; -1.92 3.33 8.77; 3.85 0.00 8.77; 0.00 4.45 7.98; 3.85 4.45 7.98; 5.77 1.11 7.98; 1.92 1.11 7.98; 0.00 4.45 6.50; 3.85 4.45 6.50; 5.77 1.11 6.50; 1.92 1.11 6.50; -1.92 5.47 37.05; 3.07 3.65 46.45; 1.93 5.63 36.99; 0.07 0.84 52.12; -2.78 5.67 45.30; -0.14 1.12 43.68; 3.55 2.23 39.31; 1.29 6.19 42.68; 0.06 2.24 37.01; -0.85 4.77 47.15; 5.77 0.02 39.86; 1.67 5.60 51.34; 1.65 5.87 48.28; 5.78 2.83 51.04; 5.19 2.23 48.09; 0.29 2.21 39.34; -1.93 4.36 39.98; 4.93 2.53 52.19; 0.35 1.35 53.47; -1.44 5.40 53.27; 1.66 4.18 51.72; -0.55 3.47 39.98; -1.42 3.33 47.62; 0.19 6.25 51.53; 5.01 2.35 49.69; 5.66 0.72 47.73; -1.95 5.23 41.33; 1.95 5.63 38.64; 1.95 2.98 45.49; 3.64 0.12 42.56; 2.50 4.84 47.38; -1.86 5.44 43.99; 4.39 3.48 39.95; 1.38 4.88 43.62; 2.76 6.37 52.26; 1.92 2.20 39.74; 1.01 0.72 42.58; 3.78 2.52 47.36; 0.09 5.42 48.28; 1.84 5.80 41.21; -1.92 5.36 38.71; -2.00 5.82 46.72; -0.11 2.72 43.90; 4.39 0.91 39.79; 6.07 0.73 43.22; 4.10 4.29 45.40; 0.00 4.59 45.80; 2.17 5.79 49.81; -0.49 2.04 51.18; -1.64 4.43 50.94; 1.44 0.24 51.49; 7.15 0.89 39.87; 0.17 0.32 45.06"}, "run_times": ["r²SCAN+rVV10 relaxation of the stack in the DFT code (137 atoms): 467 s on 16 vCPUs (AMD EPYC).", "r²SCAN+rVV10 gating of the stack with frozen ions in the DFT code (137 atoms): 383 s on 16 vCPUs (AMD EPYC).", "r²SCAN+rVV10 gating of the stack with relaxed ions in the DFT code (137 atoms): 1,036 s on 32 vCPUs (AMD EPYC)."]}